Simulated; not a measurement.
{"series": "Adsorption of the chlorosilanes on fluorinated monoclinic ZrO₂(-111), with 18.0 F per nm²", "what_changes": "the number of Cl", "about": "These values are gathered from the members' own records, and the series may have further members that aren't given here. A pair of members is compared in the methods that have both. The methods disagree on it if two put it in opposite orders, each by more than any stated margin, and it's otherwise too close to tell if one is within that margin. Signs are counted likewise. A percentage is null where the mean size is within the margin. Agreement between methods doesn't show that they're right.", "quantities": [{"quantity": "adsorption energy, in eV", "methods_and_checks": ["Plane-wave PAW DFT, with one adsorbate in a periodic slab's cell. A learned potential proposed the poses, r²SCAN+rVV10 relaxed the best, and the other functionals took its lowest structure, which they relaxed again on metals and left as it was elsewhere, so another form may be lower in them. Each value is for the lowest structure found in which the adsorbate stays whole, counted from the clean slab and the free adsorbate, and is negative for binding. A member that reacted in every start, or in effect in its lowest structure, is missing. Reactions weren't searched for and no barrier was calculated, so a member with no remark on a lower product may be only metastable too. Members can also differ in their cell, as each one's coverage shows, and unlike surfaces in their slab's thickness and in how fully they're ended."], "members": [{"member": "SiH4", "note": "0.8 per nm²; H partly bonded to the surface's Zr at 2.45 Å; counted from a metastable form of the clean slab; its class is unchecked against measurements", "r²SCAN+rVV10": -0.31, "rev-vdW-DF2": -0.23, "RPBE-D3": -0.18, "HSE06-D3": -0.38, "ωB97M-V": -0.34}, {"member": "SiH2Cl2", "note": "0.8 per nm²; no bond to the surface; counted from a metastable form of the clean slab; its class is unchecked against measurements", "r²SCAN+rVV10": -0.45, "rev-vdW-DF2": -0.36, "RPBE-D3": -0.34, "HSE06-D3": -0.55, "ωB97M-V": -0.49}, {"member": "SiHCl3", "note": "0.8 per nm²; Cl partly bonded to the surface's Zr at 3.46 Å; counted from a metastable form of the clean slab; its class is unchecked against measurements", "r²SCAN+rVV10": -0.46, "rev-vdW-DF2": -0.36, "RPBE-D3": -0.32, "HSE06-D3": -0.58, "ωB97M-V": -0.51}, {"member": "SiCl4", "note": "0.8 per nm²; no bond to the surface; counted from a metastable form of the clean slab; its class is unchecked against measurements", "r²SCAN+rVV10": -0.46, "rev-vdW-DF2": -0.35, "RPBE-D3": -0.37, "HSE06-D3": -0.59, "ωB97M-V": -0.5}], "agreement": {"margin": 0.05, "all methods": {"on_each_member's_sign": {"agree": 4, "disagree": 0}, "on_each_pair's_order": {"agree": 3, "disagree": 0, "too_close_to_tell": 3}}, "rev-vdW-DF2 against r²SCAN+rVV10": {"on_each_member's_sign": {"agree": 4, "disagree": 0}, "on_each_pair's_order": {"agree": 3, "disagree": 0, "too_close_to_tell": 3}, "mean_difference": 0.095, "mean_absolute_difference_as_percent_of_the_mean_size": 22.6, "mean_absolute_difference_in_changes_between_members_as_percent_of_their_mean_size": 21.7}, "RPBE-D3 against r²SCAN+rVV10": {"on_each_member's_sign": {"agree": 4, "disagree": 0}, "on_each_pair's_order": {"agree": 3, "disagree": 0, "too_close_to_tell": 3}, "mean_difference": 0.118, "mean_absolute_difference_as_percent_of_the_mean_size": 28.0, "mean_absolute_difference_in_changes_between_members_as_percent_of_their_mean_size": 37.0}, "HSE06-D3 against r²SCAN+rVV10": {"on_each_member's_sign": {"agree": 4, "disagree": 0}, "on_each_pair's_order": {"agree": 3, "disagree": 0, "too_close_to_tell": 3}, "mean_difference": -0.105, "mean_absolute_difference_as_percent_of_the_mean_size": 25.0, "mean_absolute_difference_in_changes_between_members_as_percent_of_their_mean_size": 43.5}, "ωB97M-V against r²SCAN+rVV10": {"on_each_member's_sign": {"agree": 4, "disagree": 0}, "on_each_pair's_order": {"agree": 3, "disagree": 0, "too_close_to_tell": 3}, "mean_difference": -0.04, "mean_absolute_difference_as_percent_of_the_mean_size": 9.5, "mean_absolute_difference_in_changes_between_members_as_percent_of_their_mean_size": 13.0}}}]}